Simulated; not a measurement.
{"formula": "Ba8Sb5S", "space_group": "I-4", "property": "orbital make-up of the electronic states", "method": {"name": "r²SCAN+rVV10, with Löwdin's projections of the states", "program": "our DFT code", "known_error": "In our tests on 61 crystals, our DFT code and VASP agreed within 0.05 eV on a centre and 1 point on a share nine times in ten, but another choice of orbitals often changes a share by 10 to 60% of itself, and typically moves a centre by 0.1 eV, or by 0.3 for an early metal's d and 0.7 for a metal's p."}, "notes": ["Our DFT code projects the states on free atoms' orbitals, made orthogonal by Löwdin's method, and our own script averages over energy, so counts and shares are approximate.", "A shell's centre is the mean energy of the middle 80% of its filled states, over all its element's atoms, and its marks are the means around their 10% and 90% points. Its count includes its share of the bonds, so a formally empty shell has one too.", "Energies are from the Fermi level, and states are counted down to −17 eV. A shell may have gaps between its marks, so its centre is a mean and needn't be a level. Weight in a distant band can pull a mark far out, and the centre too.", "Densities of states are of both spins, and are converged to about 5%, except beside narrow peaks and in dips. Those at the Fermi level are averaged over about 0.1 eV, so beside a steep edge they take in its tail.", "The rest of the states lies in shells that aren't named, such as most elements' outer s, or in no orbital, as between the atoms. Most metals' empty p shells aren't projected on, so their neighbours' counts and shares take in part of that weight.", "The empty d shell of Ba is projected on for the shares, and not for the counts.", "The d shell of Ba is wide enough to take in part of the neighbours' states, so its weight at the Fermi level can be too high.", "These states are calculated without spin–orbit coupling, which would split Ba 5p and Sb 5p."], "caution": "The crystal's structure or ground state is in some doubt; see the notes after the results.", "values": {"filled_shells": {"Ba 5p": {"electrons_per_atom": 6.0, "centre_eV": -13.25, "lower_mark_eV": -13.6, "upper_mark_eV": -13.0}, "Sb 5s": {"electrons_per_atom": 1.8, "centre_eV": -7.63, "lower_mark_eV": -8.0, "upper_mark_eV": -7.5}, "Sb 5p": {"electrons_per_atom": 4.9, "centre_eV": -0.79, "lower_mark_eV": -1.6, "upper_mark_eV": -0.2}, "S 3p": {"electrons_per_atom": 5.4, "centre_eV": -2.36, "lower_mark_eV": -2.5, "upper_mark_eV": -1.7}}, "states_at_the_fermi_level_per_eV_per_atom": 0.67, "mean_states_per_eV_per_atom_in_ranges_from_the_fermi_level": {"−1.5 to 0 eV": 1.23, "−0.3 to 0 eV": 1.15, "0 to 0.3 eV": 0.24, "0 to 1.5 eV": 0.049}, "shares_at_the_fermi_level_percent": {"Sb 5p": 74, "Ba 5d": 21, "S 3p": 1, "the rest": 4}, "states_at_the_fermi_level_per_eV_per_atom_of_its_element": {"Ba 5d": 0.25, "Sb 5s": 0.006, "Sb 5p": 1.38, "S 3p": 0.053}}, "structure": {"cell": {"a": 10.301, "c": 10.369}, "sites": [["Ba", "8g", 0.0688, 0.1899, 0.2994], ["Ba", "8g", 0.0733, 0.324, 0.9466], ["Sb", "2a", 0, 0, 0], ["Sb", "8g", 0.1249, 0.2496, 0.6242], ["S", "2c", 0, 0.5, 0.25]], "relaxed_in": "r²SCAN+rVV10", "starting_structure": "a guess, made by putting other elements into a known structure and scaling its cell"}, "ground_state": {"method": "r²SCAN+rVV10", "program": "our DFT code", "energy_above_hull_meV_per_atom": 33, "magnetic_order": "none"}, "notes_on_the_results": {"notes": ["Within 1.5 eV of the Fermi level the density of states, per eV and atom and averaged over about 0.1 eV, is highest (1.63) at −0.65 eV. It stays above half of that from −1.23 to −0.03 eV. Unaveraged, it is under 0.002, as in a gap or a very light band, from about +0.33 to +1.53 eV.", "The remaining notes are on the crystal's structure and ground state.", "The ground state's Fermi level lies about 0.3 eV below a gap of about 1.2 eV, with 1 hole between them for every 14 atoms.", "Spin–orbit coupling takes the ground state's density of states at the Fermi level from 0.67 to 0.44 per eV per atom. So large a change may come from a sharp peak, and is then unreliable."]}, "run_times": {"this_property": ["Our DFT code, r²SCAN+rVV10 single point with density of states, 2 runs (14 atoms, 5×5×5 k-mesh, 9×9×9 k-mesh for the density of states): 1.8 to 1.9 min each on 16 vCPUs (AMD EPYC).", "Of these, the runs added for the analysis of the shells (methods run: r²SCAN+rVV10) used 31 vCPU-minutes.", "Of these, the runs added for the analysis of the Fermi level (methods run: r²SCAN+rVV10) used 29 vCPU-minutes.", "A calculation may also rest on runs that weren't added for it."]}}